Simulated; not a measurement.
{"formula": "Hf4Ni7Ge6", "space_group": "Im-3m", "property": "orbital make-up of the electronic states", "method": {"name": "r²SCAN, with Löwdin's projections of the states", "program": "our DFT code", "known_error": "In our tests on 61 crystals, our DFT code and VASP agreed within 0.05 eV on a centre and 1 point on a share nine times in ten, but another choice of orbitals often changes a share by 10 to 60% of itself, and typically moves a centre by 0.1 eV, or by 0.3 for an early metal's d and 0.7 for a metal's p."}, "notes": ["Our DFT code projects the states on free atoms' orbitals, made orthogonal by Löwdin's method, and our own script averages over energy, so counts and shares are approximate.", "A shell's centre is the mean energy of the middle 80% of its filled states, over all its element's atoms, and its marks are the means around their 10% and 90% points. Its count includes its share of the bonds, so a formally empty shell has one too.", "Energies are from the Fermi level, and states are counted down to −12 eV, or −17 for Hf 5d, Ge 4s and Ge 4p. A shell may have gaps between its marks, so its centre is a mean and needn't be a level. Weight in a distant band can pull a mark far out, and the centre too.", "Densities of states are of both spins, and are converged to about 5%, except beside narrow peaks and in dips. Those at the Fermi level are averaged over about 0.1 eV, so beside a steep edge they take in its tail.", "The rest of the states lies in shells that aren't named, such as most elements' outer s, or in no orbital, as between the atoms. Most metals' empty p shells aren't projected on, so their neighbours' counts and shares take in part of that weight.", "These states are calculated without spin–orbit coupling, which would split Hf 5d."], "caution": "The crystal's structure or ground state is in some doubt; see the notes after the results.", "values": {"filled_shells": {"Hf 5d": {"electrons_per_atom": 3.2, "centre_eV": -3.14, "lower_mark_eV": -7.7, "upper_mark_eV": -0.5}, "Ni 3d": {"electrons_per_atom": 8.8, "centre_eV": -2.46, "lower_mark_eV": -4.0, "upper_mark_eV": -1.1}, "Ge 4s": {"electrons_per_atom": 1.4, "centre_eV": -9.65, "lower_mark_eV": -11.6, "upper_mark_eV": -4.7}, "Ge 4p": {"electrons_per_atom": 3.1, "centre_eV": -4.11, "lower_mark_eV": -7.2, "upper_mark_eV": -1.4}}, "states_at_the_fermi_level_per_eV_per_atom": 0.71, "mean_states_per_eV_per_atom_in_ranges_from_the_fermi_level": {"−1.5 to 0 eV": 0.58, "−0.3 to 0 eV": 0.64, "0 to 0.3 eV": 0.72, "0 to 1.5 eV": 0.4}, "shares_at_the_fermi_level_percent": {"Ni 3d": 52, "Hf 5d": 29, "Ge 4p": 15, "Ge 4s": 1, "the rest": 3}, "states_at_the_fermi_level_per_eV_per_atom_of_its_element": {"Hf 5d": 0.88, "Ni 3d": 0.89, "Ge 4s": 0.029, "Ge 4p": 0.31}}, "structure": {"cell": {"a": 7.85}, "sites": [["Hf", "8c", 0.25, 0.25, 0.25], ["Ni", "2a", 0, 0, 0], ["Ni", "12d", 0.25, 0, 0.5], ["Ge", "12e", 0.3158, 0, 0]], "relaxed_in": "r²SCAN", "starting_structure": "a guess, made by putting other elements into another crystal's structure, and relaxing or resizing it with learned potentials"}, "ground_state": {"method": "r²SCAN", "program": "our DFT code", "energy_above_hull_meV_per_atom": 68, "magnetic_order": "ferromagnetic"}, "notes_on_the_results": {"notes": ["Within 1.5 eV of the Fermi level the density of states, per eV and atom and averaged over about 0.1 eV, is highest (1.00) at the lower end of that range. Within 1.5 eV of the Fermi level it is lowest (0.15) at +0.70 eV.", "The remaining notes are on the crystal's structure and ground state.", "DFT often gives a metal weak moments that the real one lacks, so this one's may not be real."]}, "run_times": {"this_property": ["Our DFT code, r²SCAN single point with density of states (17 atoms, 7×7×7 k-mesh, 12×12×12 k-mesh for the density of states, spin-polarised): 84 s on 16 vCPUs (Intel Xeon)."]}}